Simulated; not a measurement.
{"material": "Fm-3m HfN(100) on R-3m RbTbS₂(10-11)", "family": "metals on semiconductors and insulators", "design": {"substrate": "RbTbS2", "film": "HfN", "fit": 1}, "method": "One abrupt interface between two stoichiometric slabs in vacuum, at 0 K, with the film strained to the substrate. Indices are on the axes of each space group's standard setting. Each crystal was relaxed beforehand in r²SCAN+rVV10 in VASP. The learned potential PET-MAD ranked its faces and endings, and with D3 chose the arrangement, and but for magnetic metals and some other magnets set the film's thinning and inner displacements and each slab's far face, which DFT holds as they are. r²SCAN+rVV10 in our DFT code (PAW, 480 eV, dipole correction) relaxed up to 6 Å on each side of the interface, and the same atoms of each slab alone, for up to three pairs of endings. The values are those of the pair with the highest work of separation less the cost of its two cuts, which is the potential's less what the bare slabs gain in DFT. Band edges are those of the unstrained bulk crystals in HSE06, plus any spin–orbit shift from r²SCAN in VASP, lined up by the atoms' potentials in each slab's middle, and followed to the interface along any field there.", "check_against_measurements": {"summary": "The barriers were compared with published measurements on 249 pairs, whatever face was measured and with a pair's two barriers related by its measured gap, and were 0.45 eV off for electrons and 0.53 for holes (root mean square), with the largest misses on wide gaps. Their differences between two substrates under one metal beat predicting none, though for electrons only narrowly without the gaps of over 5 eV, but those between two metals on one substrate didn't: they were 0.44 eV off against 0.38, though 70% of those measured at 0.2 eV or more had the right sign. The works were compared with those of 62 pairs, mostly from liquid drops on ceramics or glass and then raised by 28% (the median by which the solid metals' calculated surface energies exceed their liquids' measured surface tensions), and were 0.76 J/m² too high on average, most of all on nitrides, SiC and diamond, and their differences were worse than predicting none (1.04 against 0.54 J/m²). The dipole is unchecked. Where two metals' barriers were calculated to differ by 0.65 eV or more, the measured difference was typically a third of that, so a ranking of metals is the calculation's, and may not hold in real contacts. The 25 electron barriers that were calculated at 0.6 eV or less, with 1.5 eV or more for holes, were 0.5 eV too low on average. About a fifth of the library was added after this comparison: most of its magnets, ordered alloys and semimetals, every crystal of over 24 atoms, and those with Pr, Nd or a noble gas. Eleven electron barriers with those metals, seven of them Cr's, were then 0.77 eV off, or 0.43 without Cr on BN, which was 2.2 eV too low. Three more were stopped unfinished.", "properties": {"electron barrier": {"bar": "missed, with an error in a change of substrate of 0.63 eV, against a bar of 0.40 and 1.31 for predicting no change", "least_change_taken_as_resolved": "0.65 eV"}, "hole barrier": {"bar": "missed, with an error in a change of substrate of 0.80 eV, against a bar of 0.40 and 1.71 for predicting no change", "least_change_taken_as_resolved": "0.8 eV"}}, "failed": {"a barrier's change between two metals on one substrate": "an error of 0.44 eV, against a bar of 0.40 and 0.38 for predicting no change", "work of separation": "an error in a change of 1.04 J/m², against a bar of 0.45 and 0.54 for predicting no change"}}, "known_limit": "Against measurements of liquid metals on crystals with a gap, this method's works of separation did worse than predicting no change. They are those of ideal, clean faces, and can be many times the measured ones, above all on diamond, SiC and nitrides. Where our DFT code holds a lanthanide's 4f shell in the core, it uses pslibrary's PAW files with an added f projector. That projector was set by agreement with VASP, so a repeat in VASP isn't wholly independent.", "warnings": ["The 4f electrons of Tb are held in the core, as for a trivalent atom, by pslibrary's PAW files with an added f projector that was set by agreement with VASP.", "Nothing tests how far the two crystals would react in time, or whether this interface could be grown. Other faces, endings or oxygen contents can give very different values."], "caution": "Some of these results are doubtful; see the notes after them.", "substrate": {"formula": "RbTbS2", "space_group": "R-3m", "lattice_lengths_A": [4.062, 4.062, 22.829], "face": "(10-11)", "cells_in_the_ending": 2, "outer_planes_before_relaxing": "Rb, S₂ at 0.8 Å, Tb₂ at 1.7 Å, S₂ at 2.7 Å", "on_the_relaxed_bare_face": "each element's outermost atom lies at a depth of 0.0 Å for Rb, 1.0 Å for S and 2.1 Å for Tb", "hse06_gap_eV": 3.13, "r2scan_rvv10_gap_without_spin_orbit_coupling_eV": 2.59, "spin_orbit_coupling_included": true, "bare_ionisation_energy_eV": 4.81, "bare_electron_affinity_eV": 1.68}, "film": {"formula": "HfN", "space_group": "Fm-3m", "lattice_lengths_A": [4.514, 4.514, 4.514], "face": "(100)", "cells_in_the_ending": 1, "outer_planes_before_relaxing": "HfN, HfN at 2.3 Å", "on_the_relaxed_bare_face": "each element's outermost atom lies at a depth of 0.0 Å for N and 0.2 Å for Hf", "note": "The lattice lengths are the unstrained crystal's, and the bare levels the strained film's.", "bare_work_function_eV": 2.2}, "fit": "12 cells of HfN(100) on 4 of RbTbS₂(10-11), with [011] along [2-31-1], in 125.1 Å² and 240 atoms; the film is strained by +2.9% and −0.5% in the plane and −0.1% along its normal", "values": {"electron_barrier_eV": 0.2, "hole_barrier_eV": 2.93, "work_of_separation_J_per_m2": 0.57, "shortest_distance_across_A": 2.66, "interface_dipole_eV": 0.32}, "standard_errors": {"electron_barrier_eV": 0.2, "hole_barrier_eV": 0.2, "interface_dipole_eV": 0.2}, "definitions": {"electron_barrier_eV": "The substrate's conduction edge less the Fermi level.", "hole_barrier_eV": "The Fermi level less the substrate's valence edge.", "work_of_separation_J_per_m2": "The energy to part the interface into two relaxed slabs, with the film still strained.", "shortest_distance_across_A": "The shortest distance between an atom of the substrate and one of the film.", "interface_dipole_eV": "How far joining raises the film's levels against the substrate's, from where a common vacuum level puts them.", "standard_errors": "Rough allowances for tied endings, a field in a slab, charge in r²SCAN's bands or a semimetal's gap on the k-mesh. They aren't statistical, and leave out the method's own error."}, "search": ["the learned potential PET-MAD, with D3's dispersion, relaxed 32 placings, and has a work of separation of 0.61 J/m² for this one", "RbTbS₂(10-11) is made neutral by a partly filled outer plane, and ends, before relaxing and in 2 cells of its face, in Rb, S₂ at 0.8 Å, Tb₂ at 1.7 Å, S₂ at 2.7 Å", "HfN ends, before relaxing and in one cell of its face, in HfN, HfN at 2.3 Å", "the potential has no spin, and was given Y in place of Tb"], "other_endings": [], "bonding": "shortest distance across 2.66 Å (Hf–S, the film's atom first); contacts within 1.17 times their covalent radii and 0.7 Å of both atoms' shortest: Hf–S 3.2 per nm² at 2.66–2.90 Å, Hf–Rb 2.4 per nm² at 2.96–3.48 Å, N–Rb 3.2 per nm² at 3.13–3.30 Å, Hf–Tb 2.4 per nm² at 3.87–4.14 Å", "structure": {"cell_A": [[-6.093, -7.7, 0.0], [10.155, -7.7, 0.0], [0.0, 0.0, 48.0]], "symbols": "Rb S S Tb Tb S S Rb Rb S S Tb Tb S S Rb Rb S S Tb Tb S S Rb Rb S S Tb Tb S S Rb Rb S S Tb Tb S S Rb Rb S S Tb Tb S S Rb Rb S S Tb Tb S S Rb Rb S S Tb Tb S S Rb Rb S S Tb Tb S S Rb Rb S S Tb Tb S S Rb Rb S S Tb Tb S S Rb Rb S S Tb Tb S S Rb Hf N Hf N Hf N Hf N Hf N Hf N Hf N Hf N Hf N Hf N Hf N Hf N Hf N Hf N Hf N Hf N Hf N Hf N Hf N Hf N Hf N Hf N Hf N Hf N Hf N Hf N Hf N Hf N Hf N Hf N Hf N Hf N Hf N Hf N Hf N Hf N Hf N Hf N Hf N Hf N Hf N Hf N Hf N Hf N Hf N Hf N Hf N Hf N Hf N Hf N Hf N Hf N Hf N Hf N Hf N Hf N Hf N Hf N Hf N Hf N Hf N Hf N Hf N Hf N Hf N Hf N Hf N Hf N Hf N Hf N Hf N Hf N", "substrate_atoms": 96, "positions_from_the_learned_potential_A": [[6.07, -10.57, 6.73], [8.09, -8.34, 7.77], [4.09, -8.29, 7.73], [4.05, -14.72, 8.83], [-2.02, -6.96, 8.88], [-4.08, -5.18, 9.55], [0.02, -5.24, 9.62], [-1.98, -2.75, 10.29], [4.01, -10.44, 10.27], [0.01, -0.24, 11.31], [6.08, -7.94, 11.32], [-4.06, -6.23, 12.16], [0.0, -6.25, 12.17], [-2.03, -4.62, 13.09], [4.06, -12.32, 13.09], [0.0, -2.14, 13.89], [6.09, -9.84, 13.89], [-4.06, -7.36, 14.7], [0.0, -7.36, 14.7], [-2.03, -5.72, 15.63], [4.06, -13.42, 15.63], [-0.0, -4.09, 16.56], [6.09, -11.78, 16.56], [4.06, -9.31, 17.37], [8.12, -9.31, 17.37], [-2.03, -6.83, 18.17], [4.06, -14.53, 18.17], [0.0, -5.19, 19.11], [-4.06, -5.19, 19.11], [4.06, -11.25, 20.04], [-2.03, -3.55, 20.04], [6.09, -8.77, 20.85], [0.0, -1.07, 20.85], [0.0, -6.29, 21.65], [-4.06, -6.29, 21.65], [4.06, -12.37, 22.5], [-2.03, -4.69, 22.49], [6.1, -10.68, 23.5], [-0.02, -3.03, 23.52], [8.21, -8.23, 24.24], [4.02, -8.23, 24.39], [4.0, -13.48, 25.15], [-2.05, -5.85, 24.99], [6.04, -11.88, 25.84], [-0.01, -4.2, 25.89], [-2.11, -3.17, 27.27], [4.17, -10.33, 27.11], [-2.04, -7.99, 27.19], [-2.06, -10.57, 6.73], [-0.03, -8.34, 7.77], [-4.03, -8.29, 7.73], [2.02, -7.02, 8.83], [6.1, -6.96, 8.88], [4.04, -5.18, 9.55], [2.05, -12.94, 9.62], [0.06, -10.45, 10.29], [1.98, -2.74, 10.27], [2.04, -7.94, 11.31], [-2.04, -7.94, 11.32], [4.06, -6.23, 12.16], [8.13, -6.25, 12.17], [6.09, -4.62, 13.09], [2.03, -4.62, 13.09], [2.03, -9.84, 13.89], [-2.03, -9.84, 13.89], [4.06, -7.36, 14.7], [8.12, -7.36, 14.7], [6.09, -5.72, 15.63], [2.03, -5.72, 15.63], [2.03, -11.78, 16.56], [4.06, -4.09, 16.56], [2.03, -1.61, 17.37], [0.0, -9.31, 17.37], [6.09, -6.83, 18.17], [2.03, -6.83, 18.17], [2.03, -12.89, 19.11], [4.06, -5.19, 19.11], [2.03, -3.55, 20.04], [-0.0, -11.25, 20.04], [-2.03, -8.77, 20.85], [2.03, -8.77, 20.85], [8.12, -6.29, 21.65], [4.06, -6.29, 21.65], [2.03, -4.68, 22.52], [6.09, -4.67, 22.52], [-2.04, -10.69, 23.55], [2.05, -10.7, 23.48], [0.11, -8.26, 24.33], [-4.19, -8.28, 24.37], [2.04, -5.8, 25.11], [6.14, -5.73, 25.13], [4.06, -4.15, 25.92], [2.08, -11.69, 25.93], [0.02, -10.39, 27.12], [1.98, -2.87, 27.16], [6.44, -8.13, 27.14], [2.04, -5.43, 41.08], [4.32, -5.11, 41.27], [4.32, -5.11, 38.93], [2.04, -5.43, 38.95], [2.04, -5.43, 36.68], [4.32, -5.11, 36.68], [4.32, -5.11, 34.42], [2.04, -5.43, 34.46], [2.04, -5.41, 32.2], [4.32, -5.12, 32.15], [4.32, -5.13, 30.05], [2.04, -5.44, 29.88], [-0.5, -3.51, 41.08], [1.79, -3.19, 41.27], [1.78, -3.19, 38.93], [-0.5, -3.51, 38.95], [-0.5, -3.51, 36.68], [1.78, -3.19, 36.68], [1.78, -3.19, 34.43], [-0.5, -3.51, 34.47], [-0.49, -3.5, 32.21], [1.79, -3.19, 32.12], [1.81, -3.17, 29.88], [-0.47, -3.51, 29.96], [7.12, -9.28, 41.08], [-0.75, -1.26, 41.27], [-0.75, -1.26, 38.93], [7.12, -9.28, 38.95], [7.11, -9.28, 36.68], [-0.76, -1.26, 36.68], [-0.76, -1.26, 34.42], [7.11, -9.28, 34.46], [7.09, -9.31, 32.19], [-0.76, -1.26, 32.16], [-0.75, -1.26, 30.04], [7.1, -9.25, 29.92], [4.58, -7.36, 41.08], [6.86, -7.04, 41.27], [6.86, -7.04, 38.93], [4.58, -7.36, 38.95], [4.58, -7.36, 36.68], [6.86, -7.03, 36.68], [6.86, -7.04, 34.43], [4.57, -7.36, 34.46], [4.56, -7.38, 32.19], [6.86, -7.04, 32.2], [6.87, -7.02, 30.12], [4.57, -7.37, 29.85], [0.01, -8.0, 41.08], [2.29, -7.68, 41.27], [2.29, -7.68, 38.93], [0.01, -8.0, 38.95], [0.01, -8.0, 36.68], [2.29, -7.68, 36.68], [2.29, -7.68, 34.42], [0.01, -8.0, 34.46], [0.02, -8.02, 32.21], [2.29, -7.68, 32.15], [2.28, -7.67, 30.04], [-0.01, -7.99, 29.88], [-2.53, -6.07, 41.08], [-0.25, -5.75, 41.27], [-0.25, -5.75, 38.93], [-2.53, -6.07, 38.95], [-2.53, -6.07, 36.68], [-0.25, -5.75, 36.68], [-0.25, -5.75, 34.42], [-2.53, -6.07, 34.46], [-2.53, -6.04, 32.2], [-0.24, -5.75, 32.16], [-0.23, -5.76, 30.06], [-2.52, -6.08, 29.87], [5.09, -11.85, 41.08], [-2.78, -3.83, 41.27], [-2.78, -3.83, 38.93], [5.09, -11.85, 38.95], [5.08, -11.85, 36.68], [-2.79, -3.83, 36.68], [-2.79, -3.83, 34.42], [5.08, -11.85, 34.46], [5.1, -11.84, 32.2], [-2.78, -3.82, 32.11], [-2.74, -3.8, 29.88], [5.09, -11.87, 29.93], [2.55, -9.92, 41.08], [4.83, -9.6, 41.27], [4.83, -9.6, 38.93], [2.55, -9.92, 38.95], [2.54, -9.92, 36.68], [4.83, -9.6, 36.68], [4.83, -9.6, 34.42], [2.54, -9.92, 34.47], [2.53, -9.93, 32.21], [4.81, -9.61, 32.12], [4.75, -9.66, 29.93], [2.51, -9.93, 29.94], [-2.02, -10.56, 41.08], [0.26, -10.24, 41.27], [0.26, -10.24, 38.93], [-2.02, -10.56, 38.95], [-2.02, -10.56, 36.68], [0.26, -10.24, 36.68], [0.26, -10.25, 34.43], [-2.02, -10.57, 34.47], [-2.03, -10.58, 32.22], [0.25, -10.25, 32.12], [0.24, -10.26, 29.87], [-2.03, -10.56, 29.95], [-4.56, -8.64, 41.08], [-2.28, -8.32, 41.27], [-2.28, -8.32, 38.93], [-4.56, -8.64, 38.95], [-4.56, -8.64, 36.68], [-2.28, -8.32, 36.68], [-2.28, -8.32, 34.44], [-4.56, -8.64, 34.47], [-4.58, -8.66, 32.22], [-2.28, -8.32, 32.23], [-2.29, -8.32, 30.16], [-4.55, -8.62, 29.92], [3.06, -14.41, 41.08], [-4.82, -6.39, 41.27], [-4.82, -6.39, 38.93], [3.05, -14.41, 38.95], [3.05, -14.41, 36.68], [-4.82, -6.39, 36.68], [-4.82, -6.39, 34.42], [3.05, -14.42, 34.47], [3.06, -14.42, 32.21], [-4.81, -6.39, 32.17], [-4.82, -6.4, 30.06], [3.05, -14.42, 29.87], [0.52, -12.49, 41.08], [2.8, -12.17, 41.27], [2.8, -12.17, 38.93], [0.52, -12.49, 38.95], [0.51, -12.49, 36.68], [2.8, -12.17, 36.68], [2.8, -12.17, 34.42], [0.52, -12.49, 34.46], [0.51, -12.47, 32.21], [2.8, -12.17, 32.15], [2.8, -12.19, 30.04], [0.51, -12.51, 29.91]], "relaxed_positions_A": [[6.07, -10.57, 6.73], [8.09, -8.34, 7.77], [4.09, -8.29, 7.73], [4.05, -14.72, 8.83], [-2.02, -6.96, 8.88], [-4.08, -5.18, 9.55], [0.02, -5.24, 9.62], [-1.98, -2.75, 10.29], [4.01, -10.44, 10.27], [0.01, -0.24, 11.31], [6.08, -7.94, 11.32], [-4.06, -6.23, 12.16], [0.0, -6.25, 12.17], [-2.03, -4.62, 13.09], [4.06, -12.32, 13.09], [0.0, -2.14, 13.89], [6.09, -9.84, 13.89], [-4.06, -7.36, 14.7], [0.0, -7.36, 14.7], [-2.03, -5.72, 15.63], [4.06, -13.42, 15.63], [0.0, -4.09, 16.56], [6.09, -11.78, 16.56], [4.06, -9.31, 17.37], [8.12, -9.31, 17.37], [-2.03, -6.83, 18.17], [4.06, -14.53, 18.17], [0.0, -5.19, 19.11], [-4.06, -5.19, 19.11], [4.06, -11.25, 20.04], [-2.03, -3.55, 20.04], [6.09, -8.77, 20.85], [0.0, -1.07, 20.85], [0.0, -6.29, 21.65], [-4.06, -6.29, 21.65], [4.07, -12.38, 22.55], [-2.01, -4.66, 22.56], [6.08, -10.68, 23.54], [-0.02, -3.06, 23.59], [8.22, -8.27, 24.38], [3.98, -8.2, 24.39], [4.0, -13.47, 25.12], [-2.09, -5.8, 25.01], [6.04, -11.87, 25.93], [-0.01, -4.25, 26.13], [-2.13, -2.89, 27.22], [4.09, -10.39, 27.16], [-1.94, -7.86, 27.18], [-2.06, -10.57, 6.73], [-0.03, -8.34, 7.77], [-4.03, -8.29, 7.73], [2.02, -7.02, 8.83], [6.1, -6.96, 8.88], [4.04, -5.18, 9.55], [2.05, -12.94, 9.62], [0.06, -10.45, 10.29], [1.98, -2.74, 10.27], [2.04, -7.94, 11.31], [-2.04, -7.94, 11.32], [4.06, -6.23, 12.16], [8.13, -6.25, 12.17], [6.09, -4.62, 13.09], [2.03, -4.62, 13.09], [2.03, -9.84, 13.89], [-2.03, -9.84, 13.89], [4.06, -7.36, 14.7], [8.12, -7.36, 14.7], [6.09, -5.72, 15.63], [2.03, -5.72, 15.63], [2.03, -11.78, 16.56], [4.06, -4.09, 16.56], [2.03, -1.61, 17.37], [0.0, -9.31, 17.37], [6.09, -6.83, 18.17], [2.03, -6.83, 18.17], [2.03, -12.89, 19.11], [4.06, -5.19, 19.11], [2.03, -3.55, 20.04], [0.0, -11.25, 20.04], [-2.03, -8.77, 20.85], [2.03, -8.77, 20.85], [8.12, -6.29, 21.65], [4.06, -6.29, 21.65], [2.03, -4.65, 22.62], [6.06, -4.65, 22.56], [-2.02, -10.69, 23.59], [2.05, -10.67, 23.47], [0.1, -8.22, 24.38], [-4.19, -8.28, 24.43], [2.06, -5.77, 25.12], [6.16, -5.72, 25.07], [4.06, -4.18, 26.11], [2.05, -11.7, 25.9], [0.07, -10.33, 27.12], [1.98, -2.72, 27.15], [6.09, -7.99, 27.14], [2.06, -5.44, 40.99], [4.34, -5.12, 41.18], [4.34, -5.12, 38.84], [2.06, -5.44, 38.86], [2.05, -5.44, 36.59], [4.34, -5.12, 36.59], [4.33, -5.12, 34.31], [2.05, -5.44, 34.39], [2.06, -5.42, 32.12], [4.34, -5.14, 32.0], [4.34, -5.15, 29.85], [2.07, -5.45, 29.86], [-0.48, -3.52, 40.99], [1.8, -3.2, 41.18], [1.8, -3.2, 38.84], [-0.48, -3.52, 38.86], [-0.49, -3.52, 36.59], [1.8, -3.2, 36.59], [1.79, -3.2, 34.32], [-0.5, -3.51, 34.39], [-0.46, -3.54, 32.12], [1.8, -3.2, 32.01], [1.81, -3.19, 29.76], [-0.45, -3.5, 29.89], [7.13, -9.29, 40.99], [-0.74, -1.27, 41.18], [-0.74, -1.27, 38.84], [7.13, -9.29, 38.86], [7.13, -9.29, 36.59], [-0.74, -1.27, 36.59], [-0.73, -1.28, 34.3], [7.14, -9.3, 34.4], [7.11, -9.32, 32.13], [-0.75, -1.27, 32.03], [-0.74, -1.28, 29.92], [7.1, -9.25, 29.89], [4.59, -7.37, 40.99], [6.88, -7.05, 41.18], [6.88, -7.05, 38.84], [4.59, -7.37, 38.86], [4.59, -7.37, 36.59], [6.88, -7.05, 36.59], [6.88, -7.04, 34.32], [4.6, -7.37, 34.4], [4.58, -7.37, 32.13], [6.88, -7.05, 32.1], [6.92, -7.02, 30.03], [4.6, -7.39, 29.82], [0.02, -8.01, 40.99], [2.31, -7.69, 41.18], [2.31, -7.69, 38.84], [0.02, -8.01, 38.86], [0.02, -8.01, 36.59], [2.31, -7.69, 36.59], [2.3, -7.69, 34.3], [0.01, -8.02, 34.4], [0.03, -8.01, 32.13], [2.3, -7.68, 32.02], [2.3, -7.69, 29.91], [-0.0, -8.02, 29.84], [-2.51, -6.09, 40.99], [-0.23, -5.76, 41.18], [-0.23, -5.76, 38.84], [-2.51, -6.09, 38.86], [-2.52, -6.09, 36.59], [-0.23, -5.76, 36.59], [-0.22, -5.76, 34.31], [-2.51, -6.1, 34.39], [-2.51, -6.04, 32.12], [-0.22, -5.76, 32.01], [-0.2, -5.76, 29.85], [-2.51, -6.12, 29.82], [5.1, -11.86, 40.99], [-2.77, -3.84, 41.18], [-2.77, -3.84, 38.84], [5.1, -11.86, 38.86], [5.1, -11.86, 36.59], [-2.77, -3.84, 36.59], [-2.77, -3.84, 34.3], [5.09, -11.85, 34.4], [5.14, -11.85, 32.14], [-2.75, -3.83, 31.99], [-2.73, -3.81, 29.78], [5.12, -11.87, 29.88], [2.56, -9.94, 40.99], [4.85, -9.61, 41.18], [4.85, -9.61, 38.84], [2.56, -9.94, 38.86], [2.56, -9.94, 36.59], [4.85, -9.61, 36.59], [4.84, -9.62, 34.31], [2.56, -9.94, 34.4], [2.55, -9.94, 32.14], [4.83, -9.62, 32.04], [4.78, -9.67, 29.89], [2.52, -9.93, 29.9], [-2.01, -10.58, 40.99], [0.28, -10.26, 41.18], [0.28, -10.26, 38.84], [-2.01, -10.58, 38.86], [-2.01, -10.58, 36.59], [0.28, -10.26, 36.59], [0.28, -10.26, 34.32], [-2.0, -10.57, 34.4], [-2.01, -10.62, 32.14], [0.27, -10.25, 32.02], [0.28, -10.27, 29.78], [-2.0, -10.57, 29.9], [-4.55, -8.65, 40.99], [-2.26, -8.33, 41.18], [-2.26, -8.33, 38.84], [-4.55, -8.65, 38.86], [-4.55, -8.65, 36.59], [-2.26, -8.33, 36.59], [-2.26, -8.34, 34.32], [-4.54, -8.65, 34.4], [-4.56, -8.68, 32.15], [-2.26, -8.33, 32.13], [-2.28, -8.36, 30.07], [-4.54, -8.63, 29.88], [3.07, -14.43, 40.99], [-4.8, -6.41, 41.18], [-4.8, -6.41, 38.84], [3.07, -14.43, 38.86], [3.07, -14.43, 36.59], [-4.8, -6.41, 36.59], [-4.81, -6.4, 34.32], [3.07, -14.43, 34.4], [3.08, -14.42, 32.15], [-4.79, -6.41, 32.03], [-4.81, -6.4, 29.93], [3.07, -14.43, 29.81], [0.53, -12.5, 40.99], [2.82, -12.18, 41.18], [2.82, -12.18, 38.84], [0.53, -12.5, 38.86], [0.53, -12.5, 36.59], [2.81, -12.18, 36.59], [2.81, -12.18, 34.31], [0.52, -12.5, 34.4], [0.52, -12.48, 32.14], [2.82, -12.17, 32.04], [2.83, -12.17, 29.94], [0.54, -12.51, 29.86]], "largest_force_eV_per_A": 0.075}, "notes_on_the_results": {"warnings": ["RbTbS₂'s bare levels, and so the dipole, are those of its partly filled plane, and may be far from a real surface's. So may the line-up, where the crystals hardly bond.", "The Fermi level has reached r²SCAN's own conduction band, whose carriers hold it back, so the barriers are less sure. The edges are read just behind the relaxed atoms."]}, "run_times": ["structure search with the learned potential PET-MAD and D3 (240 atoms): 291 s on 16 vCPUs (AMD EPYC).", "r²SCAN+rVV10 potentials and edges of a bulk crystal in our DFT code (4 atoms): 5 s on 16 vCPUs (AMD EPYC).", "HSE06 band edges of a bulk crystal in our DFT code (4 atoms): 20 s on 16 vCPUs (AMD EPYC).", "r²SCAN+rVV10 relaxation of a slab in our DFT code, 3 runs (96 to 240 atoms): 85 to 2,646 s each on 16 vCPUs (AMD EPYC).", "r²SCAN+rVV10 single point of a slab in our DFT code (240 atoms): 593 s on 60 vCPUs (AMD EPYC).", "r²SCAN+rVV10 single point of a slab in our DFT code, 2 runs (96 to 144 atoms): 133 to 449 s each on 16 vCPUs (AMD EPYC)."]}